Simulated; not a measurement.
{"formula": "BaBi2Al4O12", "space_group": "I4/m", "property": "orbital make-up of the electronic states", "method": {"name": "r²SCAN, with Löwdin's projections of the states", "program": "our DFT code", "known_error": "In our tests on 61 crystals, our DFT code and VASP agreed within 0.05 eV on a centre and 1 point on a share nine times in ten, but another choice of orbitals often changes a share by 10 to 60% of itself, and typically moves a centre by 0.1 eV, or by 0.3 for an early metal's d and 0.7 for a metal's p."}, "notes": ["Our DFT code projects the states on free atoms' orbitals, made orthogonal by Löwdin's method, and our own script averages over energy, so counts and shares are approximate.", "A shell's centre is the mean energy of the middle 80% of its filled states, over all its element's atoms, and its marks are the means around their 10% and 90% points. Its count includes its share of the bonds, so a formally empty shell has one too.", "What a shell has below the lowest energy that is counted, as in the 2s bands of N, O and F, is left out, so its count can be short.", "Energies are from the valence-band top, and states are counted down to −12 eV, or −17 for Ba 5p and Bi 6s. A shell may have gaps between its marks, so its centre is a mean and needn't be a level. Weight in a distant band can pull a mark far out, and the centre too.", "The shares of the highest filled and the lowest empty state are means over any states that are degenerate with them. Those within 0.3 eV can differ, since a flatter band nearby can outweigh that state.", "The rest of the states lies in shells that aren't named, such as most elements' outer s, or in no orbital, as between the atoms. Most metals' empty p shells aren't projected on, so their neighbours' counts and shares take in part of that weight.", "The empty d shell of Ba is projected on for the shares, and not for the counts.", "The d shell of Ba is wide enough to take in part of the neighbours' states, so its weight in the filled states can be too high.", "These states are calculated without spin–orbit coupling, which would split Ba 5p and Bi 6p.", "The remaining notes are on the crystal's structure and ground state.", "The gap in r²SCAN is typically 20 to 30% too narrow, by our tests."], "structure": {"cell": {"a": 10.027, "c": 9.006}, "sites": [["Ba", "4e", 0, 0, 0.2158], ["Bi", "8h", 0.1562, 0.3523, 0], ["Al", "16i", 0.1506, 0.6693, 0.166], ["O", "8h", 0.1435, 0.8008, 0], ["O", "8h", 0.152, 0.5573, 0], ["O", "16i", 0.0345, 0.3277, 0.1855], ["O", "16i", 0.1589, 0.7988, 0.3279]], "relaxed_in": "r²SCAN", "starting_structure": "a guess, made by putting other elements into another crystal's structure, and relaxing or resizing it with learned potentials"}, "values": {"filled_shells": {"Ba 5p": {"electrons_per_atom": 5.9, "centre_eV": -10.6, "lower_mark_eV": -10.9, "upper_mark_eV": -10.1}, "Bi 6s": {"electrons_per_atom": 1.0, "centre_eV": -8.9, "lower_mark_eV": -9.1, "upper_mark_eV": -7.0}, "Bi 6p": {"electrons_per_atom": 1.1, "centre_eV": -4.15, "lower_mark_eV": -5.5, "upper_mark_eV": -2.1}, "Al 3p": {"electrons_per_atom": 0.6, "centre_eV": -3.55, "lower_mark_eV": -5.3, "upper_mark_eV": -1.8}, "O 2p": {"electrons_per_atom": 5.1, "centre_eV": -2.34, "lower_mark_eV": -5.2, "upper_mark_eV": -0.6}}, "shares_within_0.3_eV_of_the_valence_band_top_percent": {"O 2p": 97, "the rest": 2}, "shares_within_0.3_eV_of_the_conduction_band_bottom_percent": {"O 2p": 49, "Bi 6s": 26, "Al 3p": 1, "Bi 6p": 1, "the rest": 23}, "shares_of_the_highest_filled_state_percent": {"O 2p": 98, "Ba 5d": 1, "the rest": 1}, "shares_of_the_lowest_empty_state_percent": {"O 2p": 44, "Bi 6s": 24, "Bi 6p": 1, "the rest": 30}}, "ground_state": {"method": "r²SCAN", "program": "our DFT code", "energy_above_hull_meV_per_atom": 11, "magnetic_order": "none"}, "notes_on_the_results": {"notes": ["The highest energy at which Ba 5p holds most of the states is −10.47 eV, and the next band begins 1.35 eV above that."]}, "run_times": {"this_property": ["Our DFT code, r²SCAN single point with density of states, 2 runs (38 atoms, 4×4×4 k-mesh, 9×9×9 k-mesh for the density of states): 65 to 71 s each on 16 vCPUs (AMD EPYC).", "Of these, the runs added for the analysis of the shells (methods run: r²SCAN) used 19 vCPU-minutes.", "Of these, the runs added for the analysis of the band edges (methods run: r²SCAN) used 17 vCPU-minutes.", "A calculation may also rest on runs that weren't added for it."]}}